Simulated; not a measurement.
{"series": "added HX (0.7 per nm², or 1/7 for each (1×1) cell of the unreconstructed face), on bare α-quartz SiO₂(0001), closed by siloxane bridges", "what_changes": "the halogen X", "about": "These values are gathered from the members' own records, and the series may have further members that aren't given here. A pair of members is compared in the methods that have both. The methods disagree on it if two put it in opposite orders, each by more than any stated margin, and it's otherwise too close to tell if one is within that margin. Signs are counted likewise. A percentage is null where the mean size is within the margin. Agreement between methods doesn't show that they're right.", "quantities": [{"quantity": "the mean energy of HX(g) → HX(surface, split or whole), in eV", "methods_and_checks": ["r²SCAN+rVV10, on the lowest structures that a search on learned potentials and DFT's relaxations found. A mean or a change counts from the starting surface. RPBE, rev-vdW-DF2 and HSE06 are single points on the r²SCAN+rVV10 structures and lattice, and of those only rev-vdW-DF2 has dispersion. The cell keeps the untreated lattice, so a modified layer can be strained. Energies have no zero-point, thermal or spin–orbit terms, and none is a barrier. These values haven't been checked against measurements."], "members": [{"member": "F", "note": "Back bonds broken in the cell: 1. Added atoms that lie beneath a neighbour, other than H on N, O or a halogen: 0. Atoms other than H, N, O, S and halogens that lie over 1.2 Å from the starting places that they best match: 1 Si (up to 1.4 Å). Still whole: 0 of the 1 HF.", "r²SCAN+rVV10": -1.4, "RPBE": -1.19, "rev-vdW-DF2": -1.34, "HSE06": -1.26}, {"member": "Cl", "note": "Back bonds broken in the cell: 1. Added atoms that lie beneath a neighbour, other than H on N, O or a halogen: 0. Atoms other than H, N, O, S and halogens that lie over 1.2 Å from the starting places that they best match: 1 Si (up to 1.4 Å). Still whole: 0 of the 1 HCl.", "r²SCAN+rVV10": -0.85, "RPBE": -0.68, "rev-vdW-DF2": -0.84, "HSE06": -0.72}, {"member": "Br", "note": "Back bonds broken in the cell: 1. Added atoms that lie beneath a neighbour, other than H on N, O or a halogen: 0. Atoms other than H, N, O, S and halogens that lie over 1.2 Å from the starting places that they best match: 1 Si (up to 1.4 Å). Still whole: 0 of the 1 HBr.", "r²SCAN+rVV10": -0.77, "RPBE": -0.61, "rev-vdW-DF2": -0.77, "HSE06": -0.64}], "agreement": {"margin": 0.03, "all methods": {"on_each_member's_sign": {"agree": 3, "disagree": 0}, "on_each_pair's_order": {"agree": 3, "disagree": 0}}, "RPBE against r²SCAN+rVV10": {"on_each_member's_sign": {"agree": 3, "disagree": 0}, "on_each_pair's_order": {"agree": 3, "disagree": 0}, "mean_difference": 0.18, "mean_absolute_difference_as_percent_of_the_mean_size": 17.9, "mean_absolute_difference_in_changes_between_members_as_percent_of_their_mean_size": 7.9}, "rev-vdW-DF2 against r²SCAN+rVV10": {"on_each_member's_sign": {"agree": 3, "disagree": 0}, "on_each_pair's_order": {"agree": 3, "disagree": 0}, "mean_difference": 0.0233, "mean_absolute_difference_as_percent_of_the_mean_size": 2.3, "mean_absolute_difference_in_changes_between_members_as_percent_of_their_mean_size": 9.5}, "HSE06 against r²SCAN+rVV10": {"on_each_member's_sign": {"agree": 3, "disagree": 0}, "on_each_pair's_order": {"agree": 3, "disagree": 0}, "mean_difference": 0.133, "mean_absolute_difference_as_percent_of_the_mean_size": 13.2, "mean_absolute_difference_in_changes_between_members_as_percent_of_their_mean_size": 1.6}}}, {"quantity": "the rise of the vacuum level over the slab's inside, in eV", "methods_and_checks": ["r²SCAN+rVV10, on the lowest structures that a search on learned potentials and DFT's relaxations found. A mean or a change counts from the starting surface. RPBE, rev-vdW-DF2 and HSE06 are single points on the r²SCAN+rVV10 structures and lattice, and of those only rev-vdW-DF2 has dispersion. The cell keeps the untreated lattice, so a modified layer can be strained. Energies have no zero-point, thermal or spin–orbit terms, and none is a barrier. These values haven't been checked against measurements. A rebuilt layer's shift of levels depends on the structure that its search ended in, which all the methods share. In 76 such layers a second search moved it by a mean 22% (0.24 eV) in r²SCAN+rVV10, and by up to 2 eV, with a change of sign. It moved 78 plain overlayers' shifts by a mean 4%, and seven of those by 0.05 to 0.5 eV."], "members": [{"member": "F", "r²SCAN+rVV10": -0.02, "RPBE": -0.02, "rev-vdW-DF2": -0.03, "HSE06": -0.02}, {"member": "Cl", "r²SCAN+rVV10": -0.13, "RPBE": -0.12, "rev-vdW-DF2": -0.13, "HSE06": -0.13}, {"member": "Br", "r²SCAN+rVV10": -0.16, "RPBE": -0.15, "rev-vdW-DF2": -0.17, "HSE06": -0.17}], "agreement": {"margin": 0.03, "all methods": {"on_each_member's_sign": {"agree": 2, "disagree": 0, "too_close_to_tell": 1}, "on_each_pair's_order": {"agree": 2, "disagree": 0, "too_close_to_tell": 1}}, "RPBE against r²SCAN+rVV10": {"on_each_member's_sign": {"agree": 2, "disagree": 0, "too_close_to_tell": 1}, "on_each_pair's_order": {"agree": 2, "disagree": 0, "too_close_to_tell": 1}, "mean_difference": 0.00667, "mean_absolute_difference_as_percent_of_the_mean_size": 6.5, "mean_absolute_difference_in_changes_between_members_as_percent_of_their_mean_size": 7.1}, "rev-vdW-DF2 against r²SCAN+rVV10": {"on_each_member's_sign": {"agree": 2, "disagree": 0, "too_close_to_tell": 1}, "on_each_pair's_order": {"agree": 2, "disagree": 0, "too_close_to_tell": 1}, "mean_difference": -0.00667, "mean_absolute_difference_as_percent_of_the_mean_size": 6.5, "mean_absolute_difference_in_changes_between_members_as_percent_of_their_mean_size": 7.1}, "HSE06 against r²SCAN+rVV10": {"on_each_member's_sign": {"agree": 2, "disagree": 0, "too_close_to_tell": 1}, "on_each_pair's_order": {"agree": 2, "disagree": 0, "too_close_to_tell": 1}, "mean_difference": -0.00333, "mean_absolute_difference_as_percent_of_the_mean_size": 3.2, "mean_absolute_difference_in_changes_between_members_as_percent_of_their_mean_size": 7.1}}}]}